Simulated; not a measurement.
{"title": "Ordered monolayers of R–COOH (R = dodecyl) on bare CoSi₂(111), ending in a Si–Co–Si trilayer", "method": "Plane-wave PAW DFT in VASP 6.6.1, at 0 K with no vibrations. rev-vdW-DF2 relaxed the structures, and r²SCAN+rVV10, optB88-vdW and BEEF-vdW are single points on those. The three vdW-DFs use VASP's recommended PAW datasets at 500 eV, and r²SCAN+rVV10 harder ones at 600 eV. The single points have real-space projectors, a dipole correction and on a metal a finer mesh of k-points than the relaxations. Smearing is Gaussian, of 0.15 eV on a metal and otherwise 0.03, and energies are extrapolated to none. At each density, rigid molecules with extended chains were packed from random starts, the learned potential PET-MAD-S with D3 relaxed and varied the best of those, and DFT relaxed the lowest few. The free molecule is the lowest of up to four conformers, with its chain extended. Where a layer seemed to lie too high it had a further start, which was built from a like layer with another tail or on a like face, or came from a longer search on the potential.", "known_errors": "This kind of calculation missed our marks against measured monolayers, each of which was compared at its measured density, or else at the one with the lowest energy per molecule. For 33 layers the change of work function was off by 0.5 to 0.6 eV (69 to 87%, by the functional), mostly too negative, which is about as poor as guessing one value. Only 8 of those were measured from a clean face, and there rev-vdW-DF2 was off by 0.4 eV (56%). The tilts of 22 were off by 23° (109%), mostly too large. The thicknesses of 13 were off by 18%, and the densities of 18 by 19%, both mostly too small. The energies are unchecked. A second, harder search of 55 random layers found a packing over 0.1 eV lower for 3 of them, by up to 0.3 eV (16%). It moved their changes of work function, which depend strongly on the packing, by about 0.14 eV (12%) on average, and by up to 1.6 eV. Finer k-points moved 16 layers' energies by at most 0.02 eV (0.3% on average). The layer is a perfect crystal with at most three molecules in its cell, on a flat face. So small a cell can space the heads unevenly, which overstates a layer's crowding. A real layer has disordered chains, domains and pinholes, and may rebuild the face, as thiolates do on Cu, Ag and Au by binding adatoms. The search started from the stated form of the head, with acidic protons free to move, so another form may be lower. No barrier to forming the layer, or to its falling apart, was calculated. The energies leave out the entropy that a gas loses on binding, and any solvent, so they don't by themselves say which density forms. ", "face": {"name": "bare CoSi₂(111), ending in a Si–Co–Si trilayer", "made": "The slab was cut from the bulk crystal, with 3 Si–Co–Si trilayers. The lowest is held at the bulk's places. It keeps the lattice constants of r²SCAN+rVV10, and was relaxed again in each layer's own cell."}, "molecule": {"formula": "C₁₃H₂₆O₂", "smiles": "OC(=O)CCCCCCCCCCCC", "R": "dodecyl"}, "equation": "R–COOH → RCOO* + ½ H₂", "notation": "* marks what is on the face, and a negative energy is downhill from the clean face and the gas. A tilt is from the face's normal, and the thickness runs from the clean face's highest atom to each molecule's highest, both other than H, and is averaged over the cell's molecules. The change of work function is that of the vacuum level over the face, against that under the slab.", "layers": [{"molecules_per_nm²": 5.47, "area_per_molecule_Å²": 18.3, "molecules_in_the_cell": 2, "k_points": "7×7", "energy_per_area_in_rev-vdW-DF2_eV_per_nm²": -7.0, "work_function_of_the_clean_slab_eV": {"rev-vdW-DF2": 5.31, "r²SCAN+rVV10": 5.34, "optB88-vdW": 5.31, "BEEF-vdW": 5.36}, "gauche_bonds_within_the_cell's_tails": 0, "each_molecule's_bonds_to_the_face_Å": ["O–Si 1.70", "O–Si 1.84, O–Si 1.85"], "packings_relaxed_with_the_potential": 80, "DFT's_other_packings_above_it_eV_per_molecule": [0.16, 0.17, 0.39], "notes_on_the_results": {"doubts": ["One of the face's Co has moved by 1.2 Å under the layer, and the values include that change of the face."]}}, {"molecules_per_nm²": 4.1, "area_per_molecule_Å²": 24.4, "molecules_in_the_cell": 2, "k_points": "6×6", "energy_per_area_in_rev-vdW-DF2_eV_per_nm²": -8.9, "work_function_of_the_clean_slab_eV": {"rev-vdW-DF2": 5.32, "r²SCAN+rVV10": 5.34, "optB88-vdW": 5.32, "BEEF-vdW": 5.37}, "gauche_bonds_within_the_cell's_tails": 0, "each_molecule's_bonds_to_the_face_Å": ["O–Si 1.83, O–Si 1.86", "O–Si 1.82, O–Co 1.98"], "packings_relaxed_with_the_potential": 80, "DFT's_other_packings_above_it_eV_per_molecule": [0.01, 0.17, 0.17]}, {"molecules_per_nm²": 3.28, "area_per_molecule_Å²": 30.5, "molecules_in_the_cell": 2, "k_points": "5×7", "energy_per_area_in_rev-vdW-DF2_eV_per_nm²": -6.2, "work_function_of_the_clean_slab_eV": {"rev-vdW-DF2": 5.32, "r²SCAN+rVV10": 5.34, "optB88-vdW": 5.32, "BEEF-vdW": 5.37}, "gauche_bonds_within_the_cell's_tails": 0, "each_molecule's_bonds_to_the_face_Å": ["O–Si 1.81, O–Si 1.87", "O–Si 1.80, O–Co 2.00"], "packings_relaxed_with_the_potential": 80, "DFT's_other_packings_above_it_eV_per_molecule": [0.06, 0.15]}], "between_the_densities": {"molecules_per_nm²_with_the_lowest_energy_per_molecule": {"rev-vdW-DF2": 4.1, "r²SCAN+rVV10": 4.1, "optB88-vdW": 4.1, "BEEF-vdW": 4.1}, "one_density_is_within_0.05_eV_of_the_lowest_in_every_method": true, "energy_of_each_added_molecule_eV": {"from 3.28 to 4.10 per nm²": {"rev-vdW-DF2": -3.4, "r²SCAN+rVV10": -3.4, "optB88-vdW": -3.8, "BEEF-vdW": -3.2}}, "note": "An added molecule's energy is a small difference between two layers, which magnifies their errors several times."}, "structure_of_one_layer": {"molecules_per_nm²": 4.1, "cell_Å": [[-7.506, 0.0, 0.0], [0.0, -6.5, 0.0], [0.0, 0.0, 42.0]], "atoms_Å": ["Si -1.88 -3.25 1.00 held", "Co -1.88 -1.08 1.77 held", "Si -3.75 -2.17 2.53 held", "Si -5.63 -1.14 4.07", "Co -7.49 -2.18 5.11", "Si -7.51 0.06 5.36", "Si -3.79 -2.71 7.43", "Co -5.69 -3.74 8.31", "Si -5.64 -1.38 8.49", "Si -5.63 -3.25 1.00 held", "Co -5.63 -1.08 1.77 held", "Si 0.00 -2.17 2.53 held", "Si -1.88 -1.16 4.08", "Co -3.77 -2.19 5.14", "Si -3.76 0.05 5.41", "Si -7.51 -2.69 7.41", "Co -1.88 -3.71 8.11", "Si -1.84 -1.38 8.50", "Si 0.00 0.00 1.00 held", "Co 0.00 -4.33 1.77 held", "Si -1.88 -5.42 2.53 held", "Si -3.75 -4.27 4.04", "Co -5.62 -5.39 4.79", "Si -5.64 -3.38 5.80", "Si -1.88 -5.74 7.03", "Co -3.76 -0.48 7.58", "Si -3.67 -4.99 8.67", "Si -3.75 0.00 1.00 held", "Co -3.75 -4.33 1.77 held", "Si -5.63 -5.42 2.53 held", "Si -7.51 -4.27 4.05", "Co -1.88 -5.41 4.77", "Si -1.88 -3.37 5.76", "Si -5.61 -5.68 7.10", "Co -7.48 -0.48 7.50", "Si -7.60 -5.06 8.65", "O -1.71 -7.37 10.28", "C -1.02 -6.49 10.92", "O -0.33 -5.53 10.41", "C -1.04 -6.54 12.42", "C -1.79 -7.74 13.01", "C -1.51 -7.91 14.51", "C -2.18 -9.15 15.09", "C -1.76 -9.45 16.53", "C -2.43 -10.71 17.10", "C -1.95 -11.08 18.50", "C -2.62 -12.33 19.05", "C -2.11 -12.73 20.43", "C -2.81 -13.96 21.01", "C -2.29 -14.37 22.39", "C -3.01 -15.58 22.97", "H 0.01 -6.52 12.75", "H -1.47 -5.58 12.77", "H -2.87 -7.62 12.83", "H -1.50 -8.66 12.47", "H -1.84 -7.01 15.06", "H -0.42 -7.98 14.67", "H -1.93 -10.03 14.46", "H -3.28 -9.04 15.04", "H -0.66 -9.57 16.58", "H -2.00 -8.59 17.18", "H -2.24 -11.56 16.41", "H -3.53 -10.56 17.11", "H -2.12 -10.23 19.18", "H -0.85 -11.24 18.48", "H -3.72 -12.16 19.10", "H -2.48 -13.17 18.35", "H -2.23 -11.88 21.13", "H -1.02 -12.92 20.38", "H -3.90 -13.77 21.07", "H -2.69 -14.82 20.31", "H -1.20 -14.58 22.32", "H -2.38 -13.51 23.08", "H -2.61 -15.86 23.96", "H -2.92 -16.45 22.31", "H -4.09 -15.37 23.09", "O -5.68 -1.37 10.31", "C -5.66 -2.53 10.91", "O -5.65 -3.62 10.29", "C -5.72 -2.57 12.42", "C -5.30 -3.92 12.99", "C -5.81 -4.17 14.41", "C -5.42 -5.55 14.95", "C -6.02 -5.86 16.32", "C -5.63 -7.24 16.86", "C -6.23 -7.52 18.24", "C -5.85 -8.89 18.80", "C -6.43 -9.16 20.19", "C -6.03 -10.52 20.77", "C -6.59 -10.77 22.17", "C -6.14 -12.11 22.76", "H -5.14 -1.73 12.83", "H -6.78 -2.37 12.69", "H -5.68 -4.71 12.32", "H -4.20 -4.01 12.97", "H -6.92 -4.09 14.41", "H -5.45 -3.39 15.10", "H -4.31 -5.62 15.00", "H -5.73 -6.33 14.23", "H -5.70 -5.08 17.04", "H -7.12 -5.79 16.26", "H -4.53 -7.32 16.91", "H -5.97 -8.02 16.15", "H -7.33 -7.44 18.19", "H -5.90 -6.74 18.95", "H -6.19 -9.68 18.10", "H -4.74 -8.98 18.84", "H -7.54 -9.09 20.14", "H -6.11 -8.36 20.88", "H -6.37 -11.32 20.09", "H -4.92 -10.59 20.80", "H -6.29 -9.94 22.84", "H -7.70 -10.74 22.13", "H -6.55 -12.27 23.76", "H -5.04 -12.15 22.83", "H -6.47 -12.95 22.12"]}, "run_times": ["rev-vdW-DF2 relaxation of a molecule in VASP, with the learned potential PET-MAD-S choosing the steps, 2 runs (41 atoms): 335 to 336 s each on 32 vCPUs (AMD EPYC).", "single points of a molecule in VASP, in rev-vdW-DF2, optB88-vdW, BEEF-vdW (41 atoms): 373 s on 32 vCPUs (AMD EPYC).", "single points of a molecule in VASP, in r²SCAN+rVV10 (41 atoms): 443 s on 32 vCPUs (AMD EPYC).", "rev-vdW-DF2 relaxation of a molecule in VASP, with the learned potential PET-MAD-S choosing the steps (2 atoms): 160 s on 8 vCPUs (AMD EPYC).", "single points of a molecule in VASP, in rev-vdW-DF2, optB88-vdW, BEEF-vdW (2 atoms): 206 s on 8 vCPUs (AMD EPYC).", "single points of a molecule in VASP, in r²SCAN+rVV10 (2 atoms): 183 s on 8 vCPUs (AMD EPYC).", "search over packings with the learned potential PET-MAD-S and D3, 5 runs (107 to 125 atoms): 503 to 687 s each on 32 vCPUs (AMD EPYC, Intel Xeon).", "rev-vdW-DF2 relaxation in VASP, with the learned potential PET-MAD-S choosing the steps, 11 runs (107 to 125 atoms): 2,292 to 6,063 s each on 32 vCPUs (AMD EPYC, Intel Xeon).", "rev-vdW-DF2 relaxation in VASP, with the learned potential PET-MAD-S choosing the steps, 7 runs (27 to 45 atoms): 1,253 to 3,767 s each on 16 vCPUs (AMD EPYC, Intel Xeon).", "single points in VASP, in rev-vdW-DF2, optB88-vdW, BEEF-vdW, 4 runs (107 to 125 atoms): 2,734 to 4,084 s each on 32 vCPUs (AMD EPYC, Intel Xeon).", "single points in VASP, in r²SCAN+rVV10, 6 runs (27 to 125 atoms): 3,649 to 11,845 s each on 32 vCPUs (AMD EPYC).", "single points in VASP, in rev-vdW-DF2, with spin, 3 runs (107 to 125 atoms): 1,074 to 2,491 s each on 32 vCPUs (AMD EPYC, Intel Xeon).", "single points in VASP, in rev-vdW-DF2, optB88-vdW, BEEF-vdW, 4 runs (27 to 45 atoms): 4,076 to 5,196 s each on 16 vCPUs (AMD EPYC, Intel Xeon)."]}